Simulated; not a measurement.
{"formula": "La3AuSiS7", "space_group": "P6_3", "property": "effective masses", "method": {"name": "r²SCAN without spin–orbit coupling or phonons, as the bare bands' conductivity masses, averaged over each edge's carriers at 300 K", "program": "The DFT code and BoltzTraP2 26.3.1", "known_error": "In our tests against HSE06 with spin–orbit coupling, r²SCAN's mean masses were 8% off for the electrons of 12 semiconductors and 13% off for the holes of nine, which were mostly too light."}, "notes": ["A carrier's mass is the harmonic mean over directions.", "The distance to the next band is the least at one k-point, among the states within 0.1 eV of the edge.", "Spin–orbit coupling on its heavy atoms can change the masses markedly.", "The remaining notes are on the crystal's structure and ground state.", "The gap in r²SCAN is typically 20 to 30% too narrow, by our tests.", "With spin–orbit coupling a gap in r²SCAN is usually too narrow, so it needn't be nearer the real one than the gap without."], "structure": {"cell": {"a": 10.446, "c": 5.874}, "sites": [["La", "6c", 0.1219, 0.3585, 0], ["Au", "2a", 0, 0, 0.0223], ["Si", "2b", "1/3", "2/3", 0.4115], ["S", "2b", "1/3", "2/3", 0.7702], ["S", "6c", 0.0879, 0.2636, 0.512], ["S", "6c", 0.1183, 0.5915, 0.2712]], "relaxed_in": "r²SCAN", "starting_structure": "a guess, made by putting other elements into another crystal's structure, and relaxing or resizing it with learned potentials"}, "values": {"electron_mass_mₑ": 1.2, "electron_masses_by_direction_mₑ": {"in the ab plane": 1.6, "along c": 0.78}, "electron_density_of_states_mass_mₑ": 1.8, "effective_density_of_conduction_states_at_300_K_per_cm3": 6.1e+19, "conduction_bottom_at": "K", "distance_to_the_next_conduction_band_eV": 0.43, "hole_mass_mₑ": 0.87, "hole_masses_by_direction_mₑ": {"in the ab plane": 26, "along c": 0.3}, "hole_density_of_states_mass_mₑ": 3.7, "effective_density_of_valence_states_at_300_K_per_cm3": 1.8e+20, "valence_top_at": "K", "distance_to_the_next_valence_band_eV": 0.12}, "ground_state": {"method": "r²SCAN", "program": "dft", "energy_above_hull_meV_per_atom": 0, "magnetic_order": "none"}, "run_times": {"this_property": ["r²SCAN single point with band energies, 6 runs (24 atoms, 36 k-points): from 18 s (bands at 16 k-points) to 2.4 min (bands at 320 k-points) on 16 vCPUs (AMD EPYC), summing to 8.4 min.", "BoltzTraP2, band interpolation and Boltzmann transport (24 atoms, 6 bands, 545 irreducible k-points): 11 s on 4 vCPUs (Intel Xeon).", "Together these used 2.3 vCPU-hours."]}}